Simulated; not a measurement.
{"film": "amorphous In–Ga oxide (In:Ga = 1:1)", "defect": "one H in an oxygen vacancy", "series": "Single H atoms in oxygen vacancies in amorphous In–Ga oxide (In:Ga = 1:1), from site to site", "method": "Plane-wave PAW DFT in our DFT code, at the one k-point (¼, ¼, ¼) and at the film's own fixed lattice. r²SCAN found the structures, with the middle of a smooth cutoff at 330 eV in the searches and then at 540 eV. HSE06, DD-PBE0 and HISS are single points at those structures, at 510 eV. DD-PBE0 has 1/ε∞ = 0.275 of exact exchange, by the film's calculated ε∞, and HISS is a double range-separated hybrid. An even number of electrons was relaxed without spin, and then tested for a lower magnetic state in r²SCAN, but in the hybrids only at saddles with a narrow gap. \"HSE06, relaxed\" is no single point, but has each structure converged again in HSE06. At each charge DFT relaxed starting structures about the site, and for a full shell that stayed there a learned potential proposed more. The lowest form at the site was taken, which needn't be the lowest in the cell. Where hops were searched, it then settled, step by step, into any lower minimum that it reaches with its electrons kept, either over less than 0.2 eV or, if that minimum is no hop away, by a way no higher than its lowest hop. Values are for the settled form unless they say otherwise. Only forms with the H on metal were searched, and a hydroxyl beside trapped electrons may lie lower. Further electrons count as the defect's if a metal within 4.2 Å of the H has a good share of them, so their trap may be a new bond beside it. Some starts at −1 moved metals or an O by 1 to 3 Å to make room for one, and how fast such a form arises is unknown. The learned potential followed up only the first round of those starts, and only where that gave a new or lower form. A hop moves an O or H by over 1.5 Å to another site, or changes what an H is bonded to. It keeps any trapped electrons at every minimum and saddle on its way, and in r²SCAN has a barrier back of at least 0.15 eV. Its barrier is r²SCAN's highest saddle over the start, with no zero-point energy or correction for images. Where it has several, those within 0.1 eV of that one were tested too, and some lower ones, as where its prefactor is large. Its rate adds the waiting time over any of them that lengthens the wait by a quarter or more in some method. An untested one may still be the slowest. A rate is along that one way, and counts no time in any minimum but the start. A hop's end may fall further. A single hop may be undone, so these aren't the activation energies of diffusion. Climbing-image nudged elastic bands (NEBs) ran towards the likeliest neighbouring minima. A saddle was sought at each hump, and any that converged was relaxed down both sides, until saddles, or NEBs with no hump, joined the two ends, or a few rounds had run. The lowest hops found are given, with each sort of end in turn. Rates are from harmonic transition-state theory with quantum modes and no thermal expansion, times Skodje and Truhlar's tunnelling factor for a parabolic barrier. A prefactor is one saddle's rate divided by exp(−barrier/kT), so it includes the zero-point energy, which the barrier leaves out. Every method's rate has r²SCAN's prefactor, in which any other mode within 15 cm⁻¹ of zero counts as 15. The modes are the whole cell's, at the lower cutoff. Structures and charges are r²SCAN's. In, Ga and Zn count as bonded to O within 2.65, 2.35 and 2.5 Å, and to H within 2.45, 2.2 and 2.25. A bond to O is broken or made if it passes that by 0.15 Å on both sides. Coordinates are in Å from the O, the vacant site, the H or the middle of two H.", "film's_making": "The film is modelled by 8 cubic, periodic and stoichiometric cells of 180 atoms, with no surface and no hydrogen of their own. A learned potential cooled each from a melt, at 10 K/ps from 1,900 to 700 K, at no pressure. r²SCAN relaxed the cells to zero pressure, though a cube keeps a shear stress of about 1 GPa, and aged them: it put a vacancy (neutral, and +2) or a proton at each O, or a hydride beside each metal atom, relaxed, undid that and relaxed again, and kept any form that was over 0.04 eV lower with no O–O or metal–metal bond. A wider search can still find lower ones. A sputtered or ALD film isn't made so, and its structure may differ.", "known_errors": "At 34 sites r²SCAN's search was repeated with twice the effort and another seed. Of their 50 lowest barriers, 37 stayed within 0.05 eV. The rest moved by a median of 24%, and three several-fold, mostly as the defect began in another form. At the full cutoff and with opposite finite differences, 12 hops' r²SCAN prefactors moved by 0.08 of a decade (root mean square; 20%), but the harmonic approximation itself wasn't tested. Converged again in cells eight times as large, in r²SCAN at the lower cutoff, 61 barriers moved by 0.10 eV (root mean square; 12% of their mean), and most where the defect rearranges the film widely. Nine more had saddles whose filled level lay over r²SCAN's conduction edge or within 0.3 eV of it, and at least four of those ionised. Even with their electrons kept at the defect, the nine fell by 25% on average (17% in HSE06 at those structures), and two by over 75%. At the same structures, 31 r²SCAN barriers differed in VASP by 0.05 eV (root mean square; 6%). Against the RPA at the same structures, 36 barriers of defects with H were on average 12% lower in r²SCAN, and 7 to 8% in HSE06 and DD-PBE0, while HISS's scattered by 12%. For 24 of bare vacancies, the root mean square difference was 5% in HSE06 and DD-PBE0, 10% in r²SCAN and 14% in HISS.", "lab_check": "We found no measured barrier or rate that is known to be this defect's, so these values are unchecked. Models of films' anneals and transistors' drift that were built on like calculations have missed their tests against measurements.", "cell": {"atoms": "In36 Ga36 O108", "side_Å": 13.26, "film's_density_g/cm³": 6.02}, "site": "cell 7, site 74 (In3Ga), an O that was chosen at random, apart from its cell's others", "charges": [{"charge": "+1", "start": {"vacant_O_site_in_the_perfect_film": {"its_metals_(and_how_many_O_each_has)": "Ga at 1.85 Å (4 O), In at 2.23 Å (6 O), In at 2.29 Å (6 O), In at 2.34 Å (6 O)", "Bader_charge_e": -1.31, "electron's_potential_energy_over_the_mean_at_O_eV": -0.24}, "hydrogen_is": "H on metal", "hydrogen": [{"nearest_O_Å": 2.648, "its_metals": "Ga at 1.61 Å (3 O), In at 2.26 Å (5 O)", "Bader_charge_e": -0.47}]}, "search": "48 relaxations at neighbouring places, 45 NEBs and 66 saddles", "ionising": "It can give electrons to the conduction band, as it becomes a hydroxyl. In r²SCAN the lowest such way found has its top 1.91 eV over the start. That is only an upper bound, and has no rate, since the band lies well over its true edge at this k-point.", "hops": [{"hop": "from H on metal to a hydroxyl", "saddles_on_the_way": 1, "H_moves_Å": [2.38], "film's_change": {"furthest_move": "In by 0.40 Å"}, "saddle": {"its_unstable_mode_moves_most": "H", "hydrogen": [{"nearest_O_Å": 1.395, "next_O_Å": 2.62, "between_those_O_Å": 3.32, "nearest_O's_metals": "Ga at 1.92 Å (5 O), In at 2.25 Å (5 O), In at 2.27 Å (6 O)", "its_metals": "Ga at 1.74 Å (3 O), In at 2.22 Å (5 O)", "Bader_charge_e": -0.02}], "atoms_within_3.5_Å_of_the_moving_H_xyz": "H 0.00 0.00 0.00; O -0.13 -0.02 1.39; Ga 0.37 0.71 -1.55; In 1.79 -1.04 0.80; O 0.97 2.33 -0.67; In -2.39 -0.24 1.54; O -2.67 1.18 0.06; Ga -0.07 1.51 2.54; O -1.23 0.88 -2.58; O 0.83 -2.81 0.71; O 3.02 0.46 -0.12; In -0.85 -3.01 -0.37; O -2.59 -1.99 0.39; Ga 2.47 2.16 0.49; O 1.82 0.66 -2.81", "imaginary_wavenumber_cm⁻¹": 1170}, "end": {"hydrogen_is": "a hydroxyl", "hydrogen": [{"nearest_O_Å": 0.971, "next_O_Å": 2.32, "between_those_O_Å": 2.87, "nearest_O's_metals": "Ga at 1.93 Å (5 O), In at 2.30 Å (6 O), In at 2.50 Å (5 O)", "Bader_charge_e": 0.56}], "trapped_electrons": {"of_the_highest_filled_level": "Ga with 3 O has 25% (and gains 0.79 e), In with 5 O has 13% (and gains 0.40 e)", "closest_of_those_metals": "Ga–In at 2.81 Å, against 3.29 in the perfect film"}}, "end_over_the_start_eV": {"r²SCAN": 0.11, "HSE06": 0.09, "DD-PBE0": 0.11, "HISS": 0.29, "HSE06, relaxed": 0.09}, "barrier_eV": {"r²SCAN": 1.04, "HSE06": 1.1, "DD-PBE0": 1.13, "HISS": 1.3, "HSE06, relaxed": 1.1}, "barrier's_range_across_methods": {"eV": 0.26, "percent_of_their_mean": 23}, "zero-point_change_eV": -0.08, "rates": {"100 °C": {"prefactor_THz": 210.0, "log10_of_the_rate_per_second": {"r²SCAN": 0.3, "HSE06": -0.5, "DD-PBE0": -1.0, "HISS": -3.2, "HSE06, relaxed": -0.5}, "range_in_decades": 3.6, "H's_rate_over_D's": 3.3}, "250 °C": {"prefactor_THz": 78.0, "log10_of_the_rate_per_second": {"r²SCAN": 3.9, "HSE06": 3.3, "DD-PBE0": 3.0, "HISS": 1.4, "HSE06, relaxed": 3.3}, "range_in_decades": 2.5, "H's_rate_over_D's": 2.1}, "400 °C": {"prefactor_THz": 53.0, "log10_of_the_rate_per_second": {"r²SCAN": 6.0, "HSE06": 5.5, "DD-PBE0": 5.3, "HISS": 4.0, "HSE06, relaxed": 5.5}, "range_in_decades": 2.0, "H's_rate_over_D's": 1.8}}}, {"hop": "from H on metal to a hydroxyl", "saddles_on_the_way": 1, "H_moves_Å": [2.36], "film's_change": {"furthest_move": "Ga by 0.50 Å"}, "saddle": {"its_unstable_mode_moves_most": "H", "hydrogen": [{"nearest_O_Å": 1.559, "its_metals": "Ga at 1.61 Å (3 O)", "Bader_charge_e": -0.05}], "atoms_within_3.5_Å_of_the_moving_H_xyz": "H 0.00 0.00 0.00; O -1.15 0.52 -0.92; Ga 1.41 0.64 0.44; Ga -2.70 0.66 -0.02; O 2.51 0.53 -1.15; O 1.48 2.36 1.20; In -1.08 0.21 -2.95; O 0.18 -0.21 3.17; O -2.47 0.93 1.80; In 2.20 -1.45 -1.81; O 3.00 0.20 1.43", "imaginary_wavenumber_cm⁻¹": 836}, "end": {"hydrogen_is": "a hydroxyl", "hydrogen": [{"nearest_O_Å": 0.983, "next_O_Å": 2.3, "between_those_O_Å": 3.28, "nearest_O's_metals": "Ga at 2.01 Å (4 O), In at 2.28 Å (6 O), Ga at 2.31 Å (3 O)", "Bader_charge_e": 0.6}], "trapped_electrons": {"of_the_highest_filled_level": "Ga with 3 O has 30% (and gains 0.95 e), In with 5 O has 7% (and gains 0.21 e)", "closest_of_those_metals": "Ga–In at 2.75 Å, against 3.29 in the perfect film"}}, "end_over_the_start_eV": {"r²SCAN": 0.58, "HSE06": 0.58, "DD-PBE0": 0.61, "HISS": 0.83, "HSE06, relaxed": 0.58}, "barrier_eV": {"r²SCAN": 1.62, "HSE06": 1.65, "DD-PBE0": 1.67, "HISS": 1.81, "HSE06, relaxed": 1.63}, "barrier's_range_across_methods": {"eV": 0.19, "percent_of_their_mean": 12}, "zero-point_change_eV": -0.04, "rates": {"100 °C": {"prefactor_THz": 38.0, "log10_of_the_rate_per_second": {"r²SCAN": -8.3, "HSE06": -8.6, "DD-PBE0": -9.0, "HISS": -10.9, "HSE06, relaxed": -8.5}, "range_in_decades": 2.6, "H's_rate_over_D's": 2.2}, "250 °C": {"prefactor_THz": 25.0, "log10_of_the_rate_per_second": {"r²SCAN": -2.2, "HSE06": -2.5, "DD-PBE0": -2.7, "HISS": -4.1, "HSE06, relaxed": -2.3}, "range_in_decades": 1.9, "H's_rate_over_D's": 1.8}, "400 °C": {"prefactor_THz": 20.0, "log10_of_the_rate_per_second": {"r²SCAN": 1.2, "HSE06": 1.0, "DD-PBE0": 0.8, "HISS": -0.3, "HSE06, relaxed": 1.1}, "range_in_decades": 1.5, "H's_rate_over_D's": 1.6}}}, {"hop": "from H on metal to a hydroxyl", "saddles_on_the_way": 4, "H_moves_Å": [2.53], "film's_change": {"furthest_move": "Ga by 0.98 Å", "move_over_0.5_Å": "1 Ga", "bonds_broken": "1 Ga–O", "bonds_made": "1 Ga–O"}, "saddle": {"its_unstable_mode_moves_most": "H", "hydrogen": [{"nearest_O_Å": 1.364, "next_O_Å": 2.51, "between_those_O_Å": 3.12, "nearest_O's_metals": "Ga at 1.93 Å (4 O), In at 2.10 Å (5 O), Ga at 2.15 Å (5 O)", "its_metals": "Ga at 1.74 Å (3 O), In at 2.37 Å (5 O)", "Bader_charge_e": 0.02}], "atoms_within_3.5_Å_of_the_moving_H_xyz": "H 0.00 0.00 0.00; O 0.91 0.39 -0.93; Ga -1.42 0.47 0.89; In 0.59 -1.54 -1.71; O -0.48 2.12 1.26; O 1.75 0.29 1.78; Ga 2.70 -0.10 0.15; In 0.35 -1.18 2.51; O -2.70 0.61 -0.51; Ga 0.74 1.96 -2.03; O 2.56 -1.70 -0.95; Ga 1.10 1.96 2.35; O -1.59 0.00 2.85; O -1.01 1.90 -2.67; O -0.48 -3.25 -1.05", "imaginary_wavenumber_cm⁻¹": 1255}, "end": {"hydrogen_is": "a hydroxyl", "hydrogen": [{"nearest_O_Å": 0.98, "next_O_Å": 1.91, "between_those_O_Å": 2.88, "nearest_O's_metals": "Ga at 1.92 Å (4 O), In at 2.15 Å (5 O)", "Bader_charge_e": 0.6}], "trapped_electrons": {"of_the_highest_filled_level": "Ga with 3 O has 25% (and gains 0.83 e), In with 5 O has 10% (and gains 0.33 e)", "closest_of_those_metals": "Ga–In at 2.75 Å, against 3.29 in the perfect film"}}, "end_over_the_start_eV": {"r²SCAN": 0.72, "HSE06": 0.75, "DD-PBE0": 0.8, "HISS": 1.1, "HSE06, relaxed": 0.74}, "barrier_eV": {"r²SCAN": 1.63, "HSE06": 1.75, "DD-PBE0": 1.81, "HISS": 2.12, "HSE06, relaxed": 1.74}, "barrier's_range_across_methods": {"eV": 0.49, "percent_of_their_mean": 27}, "zero-point_change_eV": -0.11, "rates": {"100 °C": {"prefactor_THz": 2200.0, "log10_of_the_rate_per_second": {"r²SCAN": -6.6, "HSE06": -8.4, "DD-PBE0": -9.2, "HISS": -13.3, "HSE06, relaxed": -8.2}, "range_in_decades": 6.7, "H's_rate_over_D's": 3.8}, "250 °C": {"prefactor_THz": 630.0, "log10_of_the_rate_per_second": {"r²SCAN": -0.9, "HSE06": -2.1, "DD-PBE0": -2.7, "HISS": -5.6, "HSE06, relaxed": -2.0}, "range_in_decades": 4.8, "H's_rate_over_D's": 2.2}, "400 °C": {"prefactor_THz": 400.0, "log10_of_the_rate_per_second": {"r²SCAN": 2.4, "HSE06": 1.5, "DD-PBE0": 1.0, "HISS": -1.3, "HSE06, relaxed": 1.6}, "range_in_decades": 3.7, "H's_rate_over_D's": 1.8}}}]}], "note_on_the_runs": "A run of rough relaxations has up to four, with the time of all and the steps of the longest.", "run_times": ["rough r²SCAN relaxations of a search, in our DFT code, 12 runs (180 atoms): 329 to 667 s each on 8 vCPUs (AMD EPYC).", "rough r²SCAN bands, with their saddles and descents, in our DFT code, 45 runs (180 atoms): 170 to 2,130 s each on 8 vCPUs (AMD EPYC, Intel Xeon).", "r²SCAN saddle search and single point, in our DFT code, 4 runs (180 atoms): 404 to 443 s each on 8 vCPUs (AMD EPYC).", "single points in HSE06, DD-PBE0, HISS, with the search for lower states, in our DFT code, 6 runs (180 atoms): 47 to 54 s each on one H200.", "HSE06 saddle search and single point, in our DFT code, 3 runs (180 atoms): 31 to 38 s each on one H200.", "r²SCAN relaxation and single point, in our DFT code, 3 runs (180 atoms): 280 to 352 s each on 8 vCPUs (AMD EPYC).", "HSE06 relaxation and single point, in our DFT code, 3 runs (180 atoms): 24 to 35 s each on one H200.", "the whole cell's rough r²SCAN force constants, by finite differences, in our DFT code, 4 runs (180 atoms): 179 to 216 s each on one H200."]}